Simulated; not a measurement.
{"property": "how strain changes a point defect's energies", "host": "germanium", "formula": "Ge", "defect": "Ni on a site of Ge", "symbol": "Ni_Ge", "method": "Plane-wave PAW DFT, in a supercell of 256 sites with one k-point away from Γ, Gaussian smearing of 0.01 eV and no symmetry, at 0 K and without vibrations, dispersion or spin–orbit coupling. Each charge starts from its own lowest site, structure and spin, which a search of many sites, rebonded shapes and random moves had found in r²SCAN and HSE06, without strain. Other low shapes or spins were tried again here, and any that came lower was taken. HSE06 relaxed the atoms to 0.005 eV/Å without strain, and to 0.01 at each strain of the series. DD-r²SCAN and r²SCAN each moved the atoms again, without strain. Each method has its own lattice and elastic constants, and its cutoff's middle is 390 eV in HSE06, 570 eV in DD-r²SCAN and 570 eV in r²SCAN. DD-r²SCAN is a dielectric-dependent global hybrid on r²SCAN, whose 5.8% of exact exchange is the inverse of r²SCAN's optical permittivity. Each relaxed cell was searched for lower electronic states, with an open shell's net spin held. A strained one starts from the unstrained structure and magnetic order, so another form may come lower under strain. Dipoles come from the stress less the perfect supercell's, averaged over the defect's own symmetry. Charged formation energies have Kumagai and Oba's correction, with r²SCAN's static permittivity and its slope in the strain. Their dipoles take the band edge's own slope, in place of the program's estimated offset.", "known_error": "Against measurements, and as a share of their mean size, HSE06 missed the volumes of 12 dopants in Si, Ge, GaAs and diamond by 20% on average, the pressure shifts of 16 levels in Si, Ge, GaAs and InP by 19%, and the traceless dipoles of 6 defects in Si and diamond by 26%, with every clear sign right. Most of those levels' shifts are largely the band's own. No other host was checked, and so no oxide or nitride.", "definitions": "Strain and stress are positive in tension. The conventional cell's a lies along x and its b in the plane of x and y, and tensors are listed as xx, yy, zz, yz, xz and xy. The elastic dipole is minus the formation energy's slope in the strain, with the atoms' chemical potentials fixed. The relaxation volume is that energy's slope in the pressure, where 1 Å³ is 6.24 meV/GPa. It's the crystal's change of volume at a fixed number of sites. An atom's listed neighbours are only its nearest, and may leave out bonds that are over about a tenth longer. A charged defect's values depend on where its electrons go, and have the Fermi level tied to the valence band's top unless they name the conduction band. Where a strain splits either edge, dipoles and slopes take its mean, while the series takes the highest valence state and the lowest conduction one. Germanium's gap and conduction edge are taken at L, as in the real crystal, though a method can put Γ lower. Under biaxial strain the crystal is a film on the named plane with a free face, and under uniaxial stress a bar along the named direction with free sides, both by linear elasticity. Planes or directions that are alike in HSE06 are listed apart where another method tells them apart. They may be alike only by chance. Otherwise that method's state has less symmetry, or a slight distortion was averaged away in HSE06, and then which of them is singled out is arbitrary. Slopes are for the printed orientation under each equivalent plane or direction. The series takes at each sign the one that lowers the energy most, as if the defect could turn. Each charge is oriented and turned by itself, so the difference of two charges' printed slopes needn't be a level's.", "notes": ["In this host relaxation volumes, and the slopes that follow from them, depend on the supercell's size. In r²SCAN a larger supercell changed 9 of 13 tested states' relaxation volumes in this host by 12 to 36%.", "At the charge 0: Another spin lay close in the search, so the spin is uncertain.", "At the charge -1: The search's lowest state in HSE06 had three unpaired electrons. A distorted one with a single unpaired electron was chosen by hand instead, as the likelier real state, so it needn't be HSE06's lowest.", "In DD-r²SCAN and r²SCAN the dipole of the charge 0 has other axes than in HSE06, so that state has turned or taken another distortion.", "At a biaxial strain of +1% in HSE06, the charge 0 may have changed its form, as its energy is 21 meV lower than the stresses account for."], "host_crystal": {"space_group": "Fd-3m", "a_b_c_Å": {"HSE06": [5.686, 5.686, 5.686], "DD-r²SCAN": [5.667, 5.667, 5.667], "r²SCAN": [5.676, 5.676, 5.676]}, "volume_per_atom_Å3": {"HSE06": 22.98, "DD-r²SCAN": 22.75, "r²SCAN": 22.86}, "bulk_modulus_GPa": {"HSE06": 72, "DD-r²SCAN": 74, "r²SCAN": 72}, "elastic_constants_in_HSE06_GPa": {"C11": 128, "C12": 44, "C44": 68}, "band_gap_eV": {"HSE06": 0.74, "DD-r²SCAN": 0.67, "r²SCAN": 0.43}, "gap_under_pressure_meV_per_GPa": {"HSE06": 50.6, "DD-r²SCAN": 48.4, "r²SCAN": 46.5}, "dipole_to_add_per_unit_charge_for_the_conduction_band_in_HSE06_eV": [3.7, 3.7, 3.7, 0.0, 0.0, 0.0]}, "states": [{"charge": 0, "net_spin_μB": 2, "structure_in_HSE06": {"point_group_within_0.04_Å": "mm2", "in_words": "One Ni has 4 Ge at 2.33 to 2.34 Å, and lies on a site of Ge, which in the perfect crystal has 4 neighbours at a mean 2.46 Å. The largest moments, in μB, are 0.96 on Ni, 0.14 on Ge and 0.14 on Ge.", "nearest_atoms_Å": ["Ni 0.00 0.00 0.00", "Ge 1.31 1.36 -1.35", "Ge 1.31 -1.36 1.35", "Ge -1.44 1.31 1.30", "Ge -1.44 -1.31 -1.30"]}, "Bader_charges_and_volumes_in_HSE06": "Ni -0.14 e and 17.8 Å³", "elastic_dipole_eV": {"HSE06": [-0.9, -4.1, -4.1, -4.0, 0.0, 0.0], "DD-r²SCAN": [-1.5, -1.5, -7.1, 0.0, 0.0, 0.0], "r²SCAN": [-1.6, -1.6, -6.9, 0.0, 0.0, 0.0]}, "relaxation_volume_Å3": {"HSE06": -6.8, "DD-r²SCAN": -7.3, "r²SCAN": -7.5}, "slopes_of_the_formation_energy": {"meV_per_%_of_biaxial_strain": {"(0 0 1)": {"HSE06": 22, "DD-r²SCAN": -19, "r²SCAN": -16}, "(0 1 0)": {"HSE06": 22, "DD-r²SCAN": 75, "r²SCAN": 74}, "(1 0 0)": {"HSE06": 76, "DD-r²SCAN": 75, "r²SCAN": 74}}, "meV_per_%_of_strain_under_uniaxial_stress": {"[1 1 0], [1 -1 0]": {"HSE06": 11, "DD-r²SCAN": -9, "r²SCAN": -8}, "[1 0 -1], [1 0 1]": {"HSE06": 11, "DD-r²SCAN": 37, "r²SCAN": 36}, "[0 1 1]": {"HSE06": 78, "DD-r²SCAN": 37, "r²SCAN": 36}, "[0 1 -1]": {"HSE06": -4, "DD-r²SCAN": 37, "r²SCAN": 36}}}}, {"charge": -1, "net_spin_μB": 1, "structure_in_HSE06": {"point_group_within_0.04_Å": "mm2", "in_words": "One Ni has 4 Ge at 2.31 to 2.35 Å, and lies 0.21 Å from a site of Ge, which in the perfect crystal has 4 neighbours at a mean 2.46 Å. The largest moments, in μB, are 0.89 on Ni.", "nearest_atoms_Å": ["Ni 0.00 0.00 0.00", "Ge -1.46 -1.46 -1.01", "Ge 1.46 1.46 -1.01", "Ge 1.32 -1.32 1.43", "Ge -1.32 1.32 1.43"]}, "Bader_charges_and_volumes_in_HSE06": "Ni -0.06 e and 17.3 Å³", "elastic_dipole_eV": {"HSE06": [0.1, 0.1, -9.0, 0.0, 0.0, 3.2], "DD-r²SCAN": [-0.7, -0.7, -9.2, 0.0, 0.0, 3.6], "r²SCAN": [-0.8, -0.8, -9.0, 0.0, 0.0, 3.6]}, "relaxation_volume_Å3": {"HSE06": -6.5, "DD-r²SCAN": -7.7, "r²SCAN": -7.9}, "relaxation_volume_with_the_Fermi_level_at_the_conduction_band_Å3": {"HSE06": -14.6, "DD-r²SCAN": -15.4, "r²SCAN": -15.4}, "slopes_of_the_formation_energy": {"meV_per_%_of_biaxial_strain": {"(0 0 1)": {"HSE06": -65, "DD-r²SCAN": -51, "r²SCAN": -46}, "(0 1 0), (1 0 0)": {"HSE06": 90, "DD-r²SCAN": 94, "r²SCAN": 92}}, "meV_per_%_of_strain_under_uniaxial_stress": {"[1 1 0]": {"HSE06": -64, "DD-r²SCAN": -62, "r²SCAN": -60}, "[1 -1 0]": {"HSE06": 1, "DD-r²SCAN": 12, "r²SCAN": 14}, "[1 0 -1], [0 1 1], [1 0 1], [0 1 -1]": {"HSE06": 44, "DD-r²SCAN": 46, "r²SCAN": 45}}}}, {"charge": -2, "net_spin_μB": 2, "structure_in_HSE06": {"point_group_within_0.04_Å": "mm2", "in_words": "One Ni has 4 Ge at 2.32 to 2.34 Å, and lies 0.18 Å from a site of Ge, which in the perfect crystal has 4 neighbours at a mean 2.46 Å. The largest moments, in μB, are 1.23 on Ni.", "nearest_atoms_Å": ["Ni 0.00 0.00 0.00", "Ge 1.43 -1.12 -1.44", "Ge -1.44 -1.12 1.44", "Ge -1.29 1.47 -1.29", "Ge 1.29 1.47 1.29"]}, "Bader_charges_and_volumes_in_HSE06": "Ni +0.03 e and 17.0 Å³", "elastic_dipole_eV": {"HSE06": [-0.1, -3.1, -0.1, 0.0, -3.4, 0.0], "DD-r²SCAN": [-0.9, -3.8, -0.9, 0.0, -3.7, 0.0], "r²SCAN": [-1.2, -4.0, -1.2, 0.0, -3.7, 0.0]}, "relaxation_volume_Å3": {"HSE06": -2.4, "DD-r²SCAN": -4.0, "r²SCAN": -4.7}, "relaxation_volume_with_the_Fermi_level_at_the_conduction_band_Å3": {"HSE06": -18.7, "DD-r²SCAN": -19.6, "r²SCAN": -19.6}, "slopes_of_the_formation_energy": {"meV_per_%_of_biaxial_strain": {"(0 0 1), (1 0 0)": {"HSE06": 31, "DD-r²SCAN": 40, "r²SCAN": 43}, "(0 1 0)": {"HSE06": -19, "DD-r²SCAN": -8, "r²SCAN": -4}}, "meV_per_%_of_strain_under_uniaxial_stress": {"[1 1 0], [1 -1 0], [0 1 1], [0 1 -1]": {"HSE06": 15, "DD-r²SCAN": 20, "r²SCAN": 21}, "[1 0 -1]": {"HSE06": -45, "DD-r²SCAN": -42, "r²SCAN": -40}, "[1 0 1]": {"HSE06": 26, "DD-r²SCAN": 34, "r²SCAN": 36}}}}], "levels": [{"transition": "(0/-1)", "above_the_valence_band_eV": {"HSE06": 0.14, "DD-r²SCAN": 0.22, "r²SCAN": 0.17}, "growth_of_its_distance_from_the_valence_band_meV_per_GPa": {"HSE06": 2, "DD-r²SCAN": -2, "r²SCAN": -2}, "growth_of_its_distance_from_the_conduction_band_meV_per_GPa": {"HSE06": 49, "DD-r²SCAN": 50, "r²SCAN": 49}}, {"transition": "(-1/-2)", "above_the_valence_band_eV": {"HSE06": 0.35, "DD-r²SCAN": 0.39, "r²SCAN": 0.34}, "growth_of_its_distance_from_the_valence_band_meV_per_GPa": {"HSE06": 25, "DD-r²SCAN": 23, "r²SCAN": 20}, "growth_of_its_distance_from_the_conduction_band_meV_per_GPa": {"HSE06": 25, "DD-r²SCAN": 26, "r²SCAN": 26}}], "agreement_of_the_methods": "Each of the defect's volumes and slopes has 3 methods. Of the 25 that aren't close to zero, they differ on the sign of 3 (the biaxial slope for the charge 0 on (0 0 1), the uniaxial slope for the charge 0 on [1 1 0] and the uniaxial slope for the charge 0 on [0 1 -1]), and their range is a median 28% of the largest size. They agree on the order of the charges' volumes.", "series_in_HSE06": {"hydrostatic_pressure": {"volume_change_%": [-1.5, 0.0, 1.5], "pressure_GPa": [1.13, 0.0, -1.04], "band_gap_eV": [0.796, 0.74, 0.686], "charge_0": {"change_in_formation_energy_meV": [-48, 0, 43], "mean_distance_from_Ni_to_its_4_nearest_Ge_Å": [2.318, 2.332, 2.346]}, "charge_-1": {"change_in_formation_energy_meV": [-48, 0, 41], "mean_distance_from_Ni_to_its_4_nearest_Ge_Å": [2.314, 2.329, 2.344]}, "charge_-2": {"change_in_formation_energy_meV": [-20, 0, 14], "mean_distance_from_Ni_to_its_4_nearest_Ge_Å": [2.316, 2.33, 2.344]}, "(0/-1)_above_the_valence_band_eV": [0.138, 0.138, 0.135], "(-1/-2)_above_the_valence_band_eV": [0.374, 0.347, 0.32]}, "biaxial_strain_on_(0 0 1)_unless_another_is_named": {"strain_%": [-2.0, -1.0, 0.0, 1.0, 2.0], "stress_GPa": [-3.05, -1.47, 0.0, 1.36, 2.62], "volume_change_per_unit_strain": 1.3, "band_gap_eV": [0.715, 0.735, 0.74, 0.598, 0.45], "rise_of_the_valence_top_beyond_its_mean_slope_meV": [101, 48, 0, 91, 179], "what_spin–orbit_coupling_would_add_to_that_rise_meV": [1, 0, 0, -35, -54], "charge_0": {"plane": ["(1 0 0)", "(1 0 0)", null, "(0 0 1)", "(0 0 1)"], "change_in_formation_energy_meV": [-196, -87, 0, -26, -58], "mean_distance_from_Ni_to_its_4_nearest_Ge_Å": [2.312, 2.321, 2.332, 2.342, 2.353]}, "charge_-1": {"plane": ["(0 1 0)", "(0 1 0)", null, "(0 0 1)", "(0 0 1)"], "change_in_formation_energy_meV": [-342, -153, 0, -157, -311], "mean_distance_from_Ni_to_its_4_nearest_Ge_Å": [2.299, 2.315, 2.329, 2.343, 2.356]}, "charge_-2": {"plane": ["(0 0 1)", "(0 0 1)", null, "(0 1 0)", "(0 1 0)"], "change_in_formation_energy_meV": [-306, -138, 0, -205, -411], "mean_distance_from_Ni_to_its_4_nearest_Ge_Å": [2.303, 2.317, 2.33, 2.342, 2.354]}, "(0/-1)_above_the_valence_band_eV": [-0.007, 0.072, 0.138, 0.007, -0.115], "notes": ["At -2% and +2%, (0/-1) lies in the valence band, so the charge 0 isn't stable in the gap there, though the supercell holds it."], "(-1/-2)_above_the_valence_band_eV": [0.382, 0.361, 0.347, 0.299, 0.247]}, "uniaxial_stress_along_[1 1 0]_unless_another_is_named": {"strain_%": [-1.0, 0.0, 1.0], "stress_GPa": [-1.42, 0.0, 1.35], "volume_change_per_unit_strain": 0.64, "band_gap_eV": [0.639, 0.74, 0.616], "rise_of_the_valence_top_beyond_its_mean_slope_meV": [68, 0, 44], "what_spin–orbit_coupling_would_add_to_that_rise_meV": [-27, 0, -12], "charge_0": {"direction": ["[0 1 1]", null, "[0 1 -1]"], "change_in_formation_energy_meV": [-86, 0, -6], "mean_distance_from_Ni_to_its_4_nearest_Ge_Å": [2.326, 2.332, 2.337]}, "charge_-1": {"direction": ["[1 0 -1]", null, "[1 1 0]"], "change_in_formation_energy_meV": [-137, 0, -106], "mean_distance_from_Ni_to_its_4_nearest_Ge_Å": [2.324, 2.329, 2.335]}, "charge_-2": {"direction": ["[1 0 1]", null, "[1 0 -1]"], "change_in_formation_energy_meV": [-166, 0, -132], "mean_distance_from_Ni_to_its_4_nearest_Ge_Å": [2.324, 2.33, 2.335]}, "(0/-1)_above_the_valence_band_eV": [0.086, 0.138, 0.037], "(-1/-2)_above_the_valence_band_eV": [0.318, 0.347, 0.321]}}, "run_times": ["r²SCAN relaxation and search for lower states of the perfect supercell, in the DFT code (256 atoms): 295 s on 32 vCPUs (AMD EPYC).", "r²SCAN relaxation, in the DFT code, 5 runs (256 atoms): 494 to 1,933 s each on 32 vCPUs (AMD EPYC, Intel Xeon).", "HSE06 relaxation and search for lower states of the perfect supercell, in the DFT code (256 atoms): 84 s on one H200.", "HSE06 relaxation, in the DFT code, 4 runs (256 atoms): 30 to 124 s each on one H100.", "HSE06 relaxation and search for lower states, in the DFT code, 4 runs (256 atoms): 132 to 252 s each on one H100.", "HSE06 relaxations and searches for lower states under strain of the perfect supercell, in the DFT code, 9 runs (256 atoms): 146 to 286 s each on one H200.", "HSE06 relaxations and searches for lower states under strain, in the DFT code, 3 runs (256 atoms): 1,138 to 1,423 s each on one H100.", "DD-r²SCAN relaxation and search for lower states of the perfect supercell, in the DFT code (256 atoms): 132 s on one H200.", "DD-r²SCAN relaxation and search for lower states, in the DFT code, 3 runs (256 atoms): 213 to 313 s each on one H100.", "r²SCAN relaxation and search for lower states, in the DFT code, 3 runs (256 atoms): 1,247 to 2,740 s each on 32 vCPUs (AMD EPYC, Intel Xeon)."]}